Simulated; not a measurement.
{"material": "amorphous Si₉₂Al₈ oxide", "family": "silicate, aluminate and oxynitride glasses", "design": {"Al": 8, "Mg": 0, "Sr": 0, "La": 0, "Y": 0, "Sc": 0, "Ta": 0, "Ti": 0, "nitrogen": 0}, "nominal_atomic_percent": {"Si": 31.08, "Al": 2.7, "O": 66.22}, "method": "One small cell of this glass, which a learned potential quenched from the melt. r²SCAN in the DFT code relaxed the atoms without spin, in a cell whose volume the potential had set, and HSE06 was run on the result. A gap lies between a cell's highest filled and lowest empty levels at Γ, so tail and defect states count. The formation energy is from the elements' crystals and O₂ and N₂ molecules, with no correction. The quench is many orders of magnitude faster than any real melt's, and the glass has no hydrogen or pores, so a deposited film may be denser or lighter. This composition may crystallise or unmix when it is really melted.", "check_against_measurements": "None of these values has been checked against measurements.", "atoms_in_the_cell": {"Al": 2, "O": 53, "Si": 25}, "shows_crystalline_order": false, "formation_energy_ev_per_atom": -2.935, "r2scan_gap_ev": 5.866, "hse06_gap_ev": 6.955, "relaxation": {"converged": true, "steps": 5, "energy_change_ev": -0.061, "largest_force_left_ev_per_angstrom": 0.02}, "structure_from_the_learned_potential": {"cubic_cell_side_angstrom": 10.676, "positions_angstrom": {"Al": [[1.122, 0.43, 2.325], [0.767, 5.028, 9.653]], "O": [[8.716, 7.488, 4.54], [9.4, 9.352, 2.478], [6.997, 8.966, 3.319], [9.143, 9.488, 10.265], [0.577, 5.14, 7.986], [7.227, 9.919, 8.552], [0.441, 1.542, 3.363], [9.193, 5.836, 6.516], [4.752, 4.312, 9.976], [1.639, 4.091, 3.202], [9.585, 10.506, 7.681], [2.416, 8.952, 7.77], [6.279, 3.281, 3.554], [7.618, 7.886, 7.041], [0.332, 10.641, 0.91], [3.841, 3.209, 4.227], [3.431, 5.836, 3.827], [4.597, 0.33, 1.235], [6.736, 5.841, 0.016], [4.197, 6.158, 6.373], [3.737, 10.562, 9.343], [5.486, 3.899, 6.138], [4.657, 8.624, 2.141], [6.77, 5.986, 5.579], [6.325, 9.829, 5.978], [6.228, 6.514, 2.515], [9.987, 3.817, 4.257], [3.955, 10.662, 6.6], [4.987, 7.775, 4.526], [7.922, 4.472, 2.04], [9.921, 1.534, 5.646], [3.805, 4.171, 1.736], [6.112, 5.534, 8.126], [7.234, 3.558, 9.521], [0.018, 6.04, 2.812], [8.435, 1.265, 9.656], [5.693, 1.574, 5.434], [0.187, 7.94, 0.91], [0.413, 7.546, 6.926], [0.874, 5.533, 5.325], [0.753, 9.931, 5.907], [7.112, 2.195, 1.16], [8.595, 6.893, 1.504], [2.498, 10.203, 2.613], [5.076, 8.686, 7.958], [2.487, 7.933, 5.317], [5.781, 1.381, 9.797], [3.374, 2.189, 10.626], [2.196, 4.478, 10.306], [4.658, 10.539, 3.933], [8.947, 9.967, 5.009], [10.34, 5.467, 0.174], [8.523, 2.029, 3.3]], "Si": [[7.477, 2.986, 2.524], [5.12, 0.091, 5.452], [6.564, 9.057, 7.383], [8.664, 10.452, 9.036], [3.518, 3.794, 0.175], [7.338, 5.894, 1.514], [8.538, 8.952, 3.812], [0.114, 5.966, 6.7], [10.048, 9.357, 0.944], [9.962, 10.639, 6.09], [3.813, 9.735, 7.95], [3.715, 6.913, 5.011], [6.21, 4.822, 9.563], [9.897, 2.203, 4.153], [4.369, 0.922, 10.425], [7.167, 2.096, 10.216], [0.431, 4.907, 3.888], [1.531, 8.607, 6.455], [5.755, 7.937, 3.113], [5.636, 5.42, 6.595], [4.081, 10.107, 2.479], [5.338, 3.0, 4.825], [10.172, 6.534, 1.354], [8.094, 6.833, 5.903], [3.219, 4.335, 3.237]]}}, "structure_relaxed_by_dft": {"cubic_cell_side_angstrom": 10.676, "positions_angstrom": {"Al": [[1.098, 0.419, 2.303], [0.797, 5.013, 9.629]], "O": [[8.675, 7.49, 4.535], [9.392, 9.343, 2.474], [6.983, 8.984, 3.292], [9.132, 9.461, 10.238], [0.611, 5.139, 7.963], [7.2, 9.941, 8.551], [0.462, 1.544, 3.357], [9.205, 5.859, 6.532], [4.746, 4.212, 9.952], [1.649, 4.151, 3.17], [9.561, 10.517, 7.675], [2.409, 8.981, 7.795], [6.292, 3.325, 3.564], [7.619, 7.907, 7.03], [0.28, 10.655, 0.897], [3.839, 3.243, 4.201], [3.459, 5.868, 3.845], [4.681, 0.256, 1.228], [6.66, 5.812, 0.057], [4.215, 6.168, 6.396], [3.76, 10.564, 9.349], [5.458, 3.881, 6.156], [4.621, 8.566, 2.16], [6.777, 5.951, 5.614], [6.333, 9.874, 5.979], [6.249, 6.511, 2.551], [10.022, 3.818, 4.268], [3.951, 10.668, 6.6], [5.035, 7.771, 4.565], [7.945, 4.479, 2.036], [9.924, 1.533, 5.645], [3.812, 4.215, 1.723], [6.108, 5.507, 8.152], [7.265, 3.562, 9.556], [10.635, 6.039, 2.792], [8.433, 1.248, 9.693], [5.66, 1.574, 5.38], [0.174, 7.947, 0.9], [0.443, 7.558, 6.938], [0.863, 5.586, 5.298], [0.745, 9.935, 5.91], [7.108, 2.2, 1.184], [8.578, 6.899, 1.437], [2.5, 10.22, 2.518], [5.068, 8.695, 7.919], [2.53, 7.965, 5.346], [5.781, 1.409, 9.805], [3.38, 2.128, 0.07], [2.178, 4.376, 10.295], [4.612, 10.475, 3.938], [8.955, 9.964, 4.994], [10.376, 5.483, 0.139], [8.543, 2.043, 3.306]], "Si": [[7.489, 3.0, 2.538], [5.098, 0.09, 5.442], [6.557, 9.071, 7.365], [8.646, 10.452, 9.035], [3.514, 3.745, 0.191], [7.328, 5.891, 1.524], [8.521, 8.954, 3.8], [0.129, 5.99, 6.694], [10.025, 9.354, 0.928], [9.953, 10.642, 6.09], [3.816, 9.75, 7.952], [3.743, 6.93, 5.041], [6.198, 4.782, 9.588], [9.919, 2.207, 4.156], [4.398, 0.894, 10.449], [7.171, 2.098, 10.242], [0.432, 4.936, 3.873], [1.547, 8.631, 6.469], [5.754, 7.935, 3.126], [5.632, 5.398, 6.618], [4.081, 10.069, 2.46], [5.322, 3.015, 4.811], [10.157, 6.537, 1.324], [8.088, 6.833, 5.907], [3.232, 4.383, 3.224]]}}, "run_times": ["a learned potential's quench at 7 K/ps in LAMMPS, 4 melts to a run, 4 runs (400 to 402 atoms): 4,556 to 4,609 s each on 4 vCPUs (AMD EPYC).", "a learned potential's quench of 6 small cells in LAMMPS (80 atoms): 257 s on 4 vCPUs (AMD EPYC).", "r²SCAN relaxation, 6 runs (80 atoms): 20 to 43 s each on 16 vCPUs (AMD EPYC, Intel Xeon).", "r²SCAN single point, 6 runs (80 atoms): 8 to 25 s each on 16 vCPUs (AMD EPYC, Intel Xeon).", "HSE06 single point, 6 runs (80 atoms): 15 to 28 s each on 16 vCPUs (AMD EPYC)."]}